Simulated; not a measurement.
{"formula": "Tm5As2O10Cl", "space_group": "C2/m", "property": "band gap", "method": {"name": "HSE06, without phonons or spin–orbit coupling", "program": "our DFT code", "known_error": "In our tests on crystals other than halides to which it gave 4 to 6 eV, HSE06 missed 14 measured band gaps by 0.4 eV on average, nearly always too narrow, and 28 edges of absorption by as much, either way."}, "notes": ["Real 4f levels can lie within the gap, and absorb light below it.", "Coordinates of k are in the reciprocal axes of the conventional cell.", "The remaining notes are on the crystal's structure and ground state.", "Tm is calculated as trivalent, with its 4f electrons held in the core, so their moment and levels are left out. Its PAW file is pslibrary's, regenerated with an added f projector that was set by agreement with VASP.", "Tm's empty 4f level may really lie below the conduction band, and narrow the gap."], "structure": {"cell": {"a": 11.725, "b": 5.437, "c": 8.532, "beta": 114.63}, "sites": [["Tm", "2a", 0, 0, 0], ["Tm", "4i", 0.2595, 0, 0.8831], ["Tm", "4i", 0.4978, 0, 0.2896], ["As", "4i", 0.2138, 0, 0.3961], ["O", "4i", 0.3681, 0, 0.4128], ["O", "8j", 0.1201, 0.2521, 0.9103], ["O", "8j", 0.1401, 0.2401, 0.2399], ["Cl", "2c", 0, 0, 0.5]], "relaxed_in": "r²SCAN", "starting_structure": "a guess, made by putting other elements into another crystal's structure, and relaxing or resizing it with learned potentials"}, "values": {"band_gap_eV": 4.12, "gap_type": "indirect", "valence_top_at": "Γ", "conduction_bottom_at": "zone-boundary point k = (1, 0, −0.5)", "least_direct_gap_eV": 4.26, "least_direct_gap_at": "Γ"}, "ground_state": {"method": "r²SCAN", "program": "our DFT code", "energy_above_hull_meV_per_atom": 0, "band_gap_eV": 3.44, "magnetic_order_without_4f_moments": "none"}, "run_times": {"this_property": ["Our DFT code, HSE06 single point with band energies (18 atoms, 30 k-points, bands at 4 k-points): 2.2 min on 16 vCPUs (Intel Xeon)."]}}